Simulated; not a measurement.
{"formula": "Sr2AgBr5", "space_group": "C2/c", "property": "band gap", "method": {"name": "HSE06, without phonons or spin–orbit coupling, but for the values that name the coupling", "program": "dft", "known_error": "In our tests on 80 compounds of Cu or Ag, HSE06 missed the measured gap by 0.35 eV on average, and was usually too narrow."}, "notes": ["Coordinates of k are in the reciprocal axes of the conventional cell."], "structure": {"cell": {"a": 16.637, "b": 7.109, "c": 7.974, "beta": 96.53}, "sites": [["Ag", "4c", 0.25, 0.25, 0], ["Sr", "8f", 0.1042, 0.2235, 0.5752], ["Br", "4e", 0, 0.0731, 0.25], ["Br", "8f", 0.0874, 0.379, 0.9265], ["Br", "8f", 0.2195, 0.0831, 0.3161]], "relaxed_in": "r²SCAN+rVV10", "starting_structure": "a guess, made by putting other elements into another crystal's structure, and relaxing or resizing it with learned potentials"}, "values": {"band_gap_eV": 3.57, "gap_type": "indirect", "valence_top_at": "zone-boundary point k = (1, 0, 0)", "conduction_bottom_at": "Γ", "least_direct_gap_eV": 3.6, "least_direct_gap_at": "Γ", "band_gap_with_spin_orbit_eV": 3.56}, "ground_state": {"method": "r²SCAN+rVV10", "program": "dft", "energy_above_hull_meV_per_atom": 0, "band_gap_eV": 2.8, "magnetic_order": "none"}, "notes_on_the_results": {"notes": ["The gap with spin–orbit coupling is HSE06's, less the 0.01 eV that the coupling takes from the gap in r²SCAN on this structure."]}, "run_times": {"this_property": ["HSE06 single point with band energies (16 atoms, 30 k-points, bands at 5 k-points): 22 s on 32 vCPUs (Intel Xeon).", "r²SCAN single point (16 atoms, 30 k-points): 9 s on 4 vCPUs (Intel Xeon).", "r²SCAN single point (16 atoms, 100 k-points): 10 s on 16 vCPUs (Intel Xeon).", "r²SCAN single point with band energies (16 atoms, 30 k-points, bands at 64 k-points): 18 s on 16 vCPUs (Intel Xeon).", "r²SCAN single point with band energies (16 atoms, 30 k-points, bands at 10 k-points): 38 s on 4 vCPUs (Intel Xeon).", "r²SCAN+SOC single point with band energies (16 atoms, 30 k-points, with a search for the band edges over many further k-points): 30 s on 16 vCPUs (Intel Xeon).", "Together these used 30 vCPU-minutes.", "Of these, the runs added for a study of the band edges with spin–orbit coupling (methods run: r²SCAN, r²SCAN+SOC) used 19 vCPU-minutes.", "A calculation may also rest on runs that weren't added for it."]}}